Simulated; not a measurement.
{"reaction": "BBrF2 + HF → BF3 + HBr", "what": "Protolysis in the gas: the F of HF takes the place of Br on B, and that leaves with its H.", "about": "One reaction of two uncharged molecules in the gas. The first is a precursor for atomic layer or chemical vapour deposition, a fragment of one or the product of its earlier exchanges, and the other a co-reactant, etchant, by-product or radical that it may meet. Such reactions run where doses overlap, and are only analogues of those on a surface. The reaction was listed by rule, so the same pair may react faster in another way, and its molecules may never have been made. Each is taken as a monomer, though some, such as BH3 and many of Al's, dimerise. Formulas show which atoms are joined, and no multiple bonds.", "method": {"program": "PySCF 2.15.1, in Gaussian basis sets with density fitting. Elements beyond Kr have scalar-relativistic core potentials, and lighter ones no relativity.", "search": "The learned potential OrbMol-v2 searched each molecule's shapes, conformers and spins. It sought the path from random guesses with the bonds half made, and by drawing the free molecules together, and followed each saddle down on both sides. Isomers of one complex are taken to interconvert freely.", "structures": "The lowest few forms of each molecule and the lowest path's saddles were relaxed in ωB97X-D3(BJ), in def2-TZVP with def2-SVP on C and H. So were that path's intermediates, and the reactants' complex and the deepest one where the potential binds them by over 34 kJ/mol, in one whole spin. That functional also gave the harmonic vibrations (by finite differences), the dipoles, the Mayer bond orders and the Hirshfeld charges, whose free atoms are spherical, spin-restricted Hartree–Fock ones.", "energies": "Single points on those structures in def2-TZVPD, with no counterpoise correction. ωB97M-V is the main method, and each molecule has the spin that is lowest in it. Open shells are unrestricted, and so is a singlet saddle, pair's complex or molecule with a partly filled d shell, where ωB97X-D3(BJ) finds that lower. Those states were tested for stability only in that functional, from which the others start. The d⁰ molecules of Cr, Ru and Os were tested too, unless a doubt says otherwise, but are taken as open shells only where all four functionals prefer that by 8 kJ/mol or more, since exact exchange favours it. Other singlet molecules are restricted and untested. r²SCAN has no exact exchange, and usually puts barriers too low. Spin–orbit coupling is left out, but for the levels of free O, OH and halogen atoms, which are from separate first-order PBE0 runs in our DFT code.", "CCSD(T)": "On restricted Hartree–Fock orbitals with a frozen core, in def2-TZVPP, plus MP2's change on going to def2-QZVPP. It isn't extrapolated to a complete basis. Transition metals' outer s and p shells, and the d shells of Ga to Br and In to I, are correlated in these valence bases with no counterpoise correction, which overbinds their saddles and complexes (by up to 26 kJ/mol, or 39%, in a few tests in MP2).", "thermal_terms": "Ideal gases at 1 bar, of rigid rotors with unscaled harmonic vibrations, each in one conformer. The entropy of modes under about 100 cm⁻¹ is damped by Grimme's formula. All the methods share these terms.", "rates": "Transition-state theory from the free reactants over each saddle, with Eckart's tunnelling. That is in series with their meeting, as hard spheres 5 Å across, and with the products' parting, by detailed balance with such a meeting (or for a single product, with its falling apart at kT/h). They're forward rates, in the limit of high pressure, with any complex in a steady state. An error of 10 kJ/mol changes one eightfold at 300 °C. The shared entropies' error can be tenfold too, and isn't in the spread."}, "known_errors": ["Against measurements on small molecules, ωB97M-V missed three of our five marks. Its reaction enthalpies are off by 7 kJ/mol on average (8%) in 27 cases with no transition metal, which passed, and by 20 (24%) in 14 with one, which missed. Its 16 rates of abstraction are off threefold on average, which passed. Its 12 other rates are off twentyfold, and their changes between like cases by 106%, which missed. The worst are its only two of transition metals: Ti(NMe2)4 with NH3 is ten million times too slow, for no known reason, and Fe(CO)4 with H2, which changes spin, 20,000 times too fast. Its 20 activation energies are off by 7 kJ/mol (42%), which missed. In that order CCSD(T), which lacks that Ti case, is off by 6%, 16%, elevenfold, eightfold and 21%. Four more cases have no calculated rate. Nearly all the rates are of silanes and germanes, and none is of Mo, W, Ru, Rh or Ir, nor of an exchange between centres, a silylation, an addition to an oxo or a transfer of O.", "In 47 random cases with a rate, most of them small, a separate search from other random starts gave one over ten times higher in 1 (2%), by 300,000 times, and over ten times lower in 2.", "DFT refines only the potential's lowest saddle for a stage, unless that fails. "], "molecules": {"BBrF2": {"spin": "singlet", "reacting_bonds": ["B–Br 1.90 Å, order 1.31"], "charges_e": ["B +0.32"], "dipole_D": 0.25, "symmetry_number": 2}, "HF": {"spin": "singlet", "reacting_bonds": ["H–F 0.93 Å, order 0.97"], "dipole_D": 1.9, "symmetry_number": 1}, "BF3": {"spin": "singlet", "reacting_bonds": ["B–F 1.32 Å, order 1.25"], "charges_e": ["B +0.43"], "dipole_D": 0.0, "symmetry_number": 6}, "HBr": {"spin": "singlet", "reacting_bonds": ["H–Br 1.42 Å, order 0.99"], "dipole_D": 0.95, "symmetry_number": 1}}, "reaction_enthalpy_at_298_K_kJ_mol": {"ωB97M-V": -78.9, "PW6B95-D3(BJ)": -80.4, "PBE0-D3(BJ)": -74.4, "r²SCAN-D4": -79.5, "CCSD(T)": -78.5, "range": "6.0 kJ/mol, 8% of their mean size", "signs": "agree"}, "of_which_zero_point_kJ_mol": -2.7, "reaction_entropy_at_298_K_J_mol_K": -7.8, "ωB97M-V_reaction_free_energy_at_1_bar_kJ_mol": {"100 °C": -76.0, "200 °C": -75.0, "300 °C": -74.0, "400 °C": -72.9}, "paths": [{"whole_spin": "singlet", "tries": 192, "path": "The lowest found. A lower one may exist.", "stages": [{"saddle_between": "the reactants' complex and the products' complex, by descents in DFT", "imaginary_mode_cm-1": "907i", "enthalpy_over_the_free_reactants_at_298_K_kJ_mol": {"ωB97M-V": 34.5, "PW6B95-D3(BJ)": 34.5, "PBE0-D3(BJ)": 28.9, "r²SCAN-D4": 17.9, "CCSD(T)": 46.1, "range": "28.2 kJ/mol, 87% of their mean size", "signs": "agree"}, "of_which_zero_point_kJ_mol": -3.0, "entropy_at_298_K_J_mol_K": -143.3, "parting": ["B–Br 2.20 Å, order 0.76", "H–F 1.15 Å, order 0.44"], "forming": ["B–F 1.54 Å, order 0.69", "H–Br 1.72 Å, order 0.48"], "charge_on_the_first_reactants_atoms_e": -0.1, "structure_Å": "F 0.00 0.00 0.00; B 0.98 -0.87 -0.18; F 1.20 -1.41 -1.37; Br 0.95 -2.42 1.39; F 2.29 -0.36 0.44; H 2.15 -1.21 1.20"}]}], "rates": {"°C": [100, 200, 300, 400], "log10_rate_constant_cm3_per_molecule_and_s": {"ωB97M-V": [-18.5, -17.4, -16.6, -16.0], "PW6B95-D3(BJ)": [-18.5, -17.4, -16.6, -16.0], "PBE0-D3(BJ)": [-17.7, -16.8, -16.1, -15.6], "r²SCAN-D4": [-16.2, -15.5, -15.1, -14.7], "CCSD(T)": [-20.1, -18.6, -17.7, -16.9], "range": [3.9, 3.1, 2.6, 2.2]}, "ωB97M-V_log10_chance_per_collision": [-9.2, -8.1, -7.4, -6.9], "ωB97M-V_limited_at_300_°C_by": "a saddle", "ωB97M-V_tunnelling_factor_at_the_highest_saddle": [1.7, 1.4, 1.3, 1.2]}, "run_times": ["search over shapes, conformers and spins, with the learned potential OrbMol-v2, 4 runs (2 to 4 atoms): 12 to 14 s each on 4 vCPUs (AMD EPYC).", "ωB97X-D3(BJ) relaxations and vibrations, and single points in four functionals, in PySCF, 4 runs (2 to 4 atoms): 10 to 70 s each on 4 vCPUs (AMD EPYC).", "search for a reaction's path, with the learned potential OrbMol-v2, 2 runs (6 atoms): 93 to 166 s each on 16 vCPUs (AMD EPYC).", "ωB97X-D3(BJ) saddle search and vibrations, and single points in four functionals, in PySCF (6 atoms): 341 s on 8 vCPUs (AMD EPYC).", "CCSD(T) in a triple-zeta basis, and MP2 in that and a quadruple-zeta one, in PySCF (6 atoms): 147 s on 8 vCPUs (AMD EPYC).", "CCSD(T) in a triple-zeta basis, and MP2 in that and a quadruple-zeta one, in PySCF, 4 runs (2 to 4 atoms): 4 to 81 s each on 4 vCPUs (AMD EPYC)."]}